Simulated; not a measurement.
{"series": "The 180° wall on (10-10), the zigzag inversion boundary IDB*, in ZnO alloyed with Mg, in arrangement 1", "what_changes": "the share of its Zn that is replaced", "about": "These values are gathered from the members' own records, and the series may have further members that aren't given here. A pair of members is compared in the methods that have both. The methods disagree on it if two put it in opposite orders, each by more than any stated margin, and it's otherwise too close to tell if one is within that margin. Signs are counted likewise. A percentage is null where the mean size is within the margin. Agreement between methods doesn't show that they're right.", "quantities": [{"quantity": "the wall's energy, in mJ/m²", "methods_and_checks": ["Plane-wave PAW DFT at 0 K in the DFT code. The structures are r²SCAN+rVV10's, and the other methods are single points on those, scaled to their own lattices. No directly measured wall energy was found to check these against."], "members": [{"member": "8.3%", "r²SCAN+rVV10": 182.0, "r²SCAN": 166.0, "PBEsol": 160.0, "LDA": 185.0, "HSE06": 144.0}, {"member": "16.7%", "r²SCAN+rVV10": 178.0, "r²SCAN": 162.0, "PBEsol": 158.0, "LDA": 181.0, "HSE06": 142.0}, {"member": "25.0%", "r²SCAN+rVV10": 174.0, "r²SCAN": 159.0, "PBEsol": 155.0, "LDA": 177.0, "HSE06": 140.0}, {"member": "33.3%", "r²SCAN+rVV10": 168.0, "r²SCAN": 154.0, "PBEsol": 150.0, "LDA": 172.0, "HSE06": 136.0}, {"member": "41.7%", "r²SCAN+rVV10": 163.0, "r²SCAN": 150.0, "PBEsol": 147.0, "LDA": 168.0, "HSE06": 133.0}, {"member": "50.0%", "r²SCAN+rVV10": 160.0, "r²SCAN": 148.0, "PBEsol": 145.0, "LDA": 164.0, "HSE06": 132.0}], "agreement": {"margin": 10.0, "all methods": {"on_each_member's_sign": {"agree": 6, "disagree": 0}, "on_each_pair's_order": {"agree": 2, "disagree": 0, "too_close_to_tell": 13}}, "r²SCAN against r²SCAN+rVV10": {"on_each_member's_sign": {"agree": 6, "disagree": 0}, "on_each_pair's_order": {"agree": 6, "disagree": 0, "too_close_to_tell": 9}, "mean_difference": -14.3, "mean_absolute_difference_as_percent_of_the_mean_size": 8.4, "mean_absolute_difference_in_changes_between_members_as_percent_of_their_mean_size": 18.6}, "PBEsol against r²SCAN+rVV10": {"on_each_member's_sign": {"agree": 6, "disagree": 0}, "on_each_pair's_order": {"agree": 4, "disagree": 0, "too_close_to_tell": 11}, "mean_difference": -18.3, "mean_absolute_difference_as_percent_of_the_mean_size": 10.7, "mean_absolute_difference_in_changes_between_members_as_percent_of_their_mean_size": 29.8}, "LDA against r²SCAN+rVV10": {"on_each_member's_sign": {"agree": 6, "disagree": 0}, "on_each_pair's_order": {"agree": 6, "disagree": 0, "too_close_to_tell": 9}, "mean_difference": 3.67, "mean_absolute_difference_as_percent_of_the_mean_size": 2.1, "mean_absolute_difference_in_changes_between_members_as_percent_of_their_mean_size": 8.7}, "HSE06 against r²SCAN+rVV10": {"on_each_member's_sign": {"agree": 6, "disagree": 0}, "on_each_pair's_order": {"agree": 2, "disagree": 0, "too_close_to_tell": 13}, "mean_difference": -33.0, "mean_absolute_difference_as_percent_of_the_mean_size": 19.3, "mean_absolute_difference_in_changes_between_members_as_percent_of_their_mean_size": 43.5}}}, {"quantity": "the mean barrier to one step of the wall, in mJ/m²", "methods_and_checks": ["Plane-wave PAW DFT at 0 K in the DFT code. The structures are r²SCAN+rVV10's, and the other methods are single points on those, scaled to their own lattices. These barriers are for a periodic cell, and none has been checked against a measurement. In AlN eight defects' effects on one changed by 100% of their mean size, on average, in a cell of twice the area. The wall was held flat, so that all the rows of atoms in one plane reverse together. A wall that moves row by row meets lower barriers."], "members": [{"member": "8.3%", "r²SCAN+rVV10": 237.0, "r²SCAN": 232.0, "PBEsol": 230.0, "LDA": 257.0, "HSE06": 230.0}, {"member": "16.7%", "r²SCAN+rVV10": 232.0, "r²SCAN": 227.0, "PBEsol": 224.0, "LDA": 249.0, "HSE06": 224.0}, {"member": "25.0%", "r²SCAN+rVV10": 220.0, "r²SCAN": 216.0, "PBEsol": 211.0, "LDA": 235.0, "HSE06": 215.0}, {"member": "33.3%", "r²SCAN+rVV10": 219.0, "r²SCAN": 215.0, "PBEsol": 208.0, "LDA": 232.0, "HSE06": 214.0}, {"member": "41.7%", "r²SCAN+rVV10": 210.0, "r²SCAN": 207.0, "PBEsol": 198.0, "LDA": 221.0, "HSE06": 205.0}, {"member": "50.0%", "r²SCAN+rVV10": 208.0, "r²SCAN": 205.0, "PBEsol": 195.0, "LDA": 217.0, "HSE06": 204.0}], "agreement": {"margin": 10.0, "all methods": {"on_each_member's_sign": {"agree": 6, "disagree": 0}, "on_each_pair's_order": {"agree": 7, "disagree": 0, "too_close_to_tell": 8}}, "r²SCAN against r²SCAN+rVV10": {"on_each_member's_sign": {"agree": 6, "disagree": 0}, "on_each_pair's_order": {"agree": 9, "disagree": 0, "too_close_to_tell": 6}, "mean_difference": -4.0, "mean_absolute_difference_as_percent_of_the_mean_size": 1.8, "mean_absolute_difference_in_changes_between_members_as_percent_of_their_mean_size": 7.5}, "PBEsol against r²SCAN+rVV10": {"on_each_member's_sign": {"agree": 6, "disagree": 0}, "on_each_pair's_order": {"agree": 10, "disagree": 0, "too_close_to_tell": 5}, "mean_difference": -10.0, "mean_absolute_difference_as_percent_of_the_mean_size": 4.5, "mean_absolute_difference_in_changes_between_members_as_percent_of_their_mean_size": 20.8}, "LDA against r²SCAN+rVV10": {"on_each_member's_sign": {"agree": 6, "disagree": 0}, "on_each_pair's_order": {"agree": 10, "disagree": 0, "too_close_to_tell": 5}, "mean_difference": 14.2, "mean_absolute_difference_as_percent_of_the_mean_size": 6.4, "mean_absolute_difference_in_changes_between_members_as_percent_of_their_mean_size": 35.4}, "HSE06 against r²SCAN+rVV10": {"on_each_member's_sign": {"agree": 6, "disagree": 0}, "on_each_pair's_order": {"agree": 7, "disagree": 0, "too_close_to_tell": 8}, "mean_difference": -5.67, "mean_absolute_difference_as_percent_of_the_mean_size": 2.6, "mean_absolute_difference_in_changes_between_members_as_percent_of_their_mean_size": 12.3}}}]}